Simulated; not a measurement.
{"reaction": "RuHCl(CO)3 + H2 → RuH2(CO)3 + HCl", "what": "Hydrogenolysis in the gas: one H of H2 takes the place of Cl on Ru, and that leaves with the other.", "about": "One reaction of two uncharged molecules in the gas. The first is a precursor for atomic layer or chemical vapour deposition, a fragment of one or the product of its earlier exchanges, and the other a co-reactant, etchant, by-product or radical that it may meet. Such reactions run where doses overlap, and are only analogues of those on a surface. The reaction was listed by rule, so the same pair may react faster in another way, and its molecules may never have been made. Each is taken as a monomer, though some, such as BH3 and many of Al's, dimerise. Formulas show which atoms are joined, and no multiple bonds.", "method": {"program": "PySCF 2.15.1, in Gaussian basis sets with density fitting. Elements beyond Kr have scalar-relativistic core potentials, and lighter ones no relativity.", "search": "The learned potential OrbMol-v2 searched each molecule's shapes, conformers and spins. It sought the path from random guesses with the bonds half made, and by drawing the free molecules together, and followed each saddle down on both sides. Isomers of one complex are taken to interconvert freely.", "structures": "The lowest few forms of each molecule and the lowest path's saddles were relaxed in ωB97X-D3(BJ), in def2-TZVP with def2-SVP on C and H. So were that path's intermediates, and the reactants' complex and the deepest one where the potential binds them by over 34 kJ/mol, in one whole spin. That functional also gave the harmonic vibrations (by finite differences), the dipoles, the Mayer bond orders and the Hirshfeld charges, whose free atoms are spherical, spin-restricted Hartree–Fock ones. A structure that is marked as repeated is ωB97X-V's instead, as are its vibrations.", "energies": "Single points on those structures in def2-TZVPD, with no counterpoise correction. ωB97M-V is the main method, and each molecule has the spin that is lowest in it. Open shells are unrestricted, and so is a singlet saddle, pair's complex or molecule with a partly filled d shell, where ωB97X-D3(BJ) finds that lower. Those states were tested for stability only in that functional, from which the others start. The d⁰ molecules of Cr, Ru and Os were tested too, unless a doubt says otherwise, but are taken as open shells only where all four functionals prefer that by 8 kJ/mol or more, since exact exchange favours it. Other singlet molecules are restricted and untested. r²SCAN has no exact exchange, and usually puts barriers too low. Spin–orbit coupling is left out, but for the levels of free O, OH and halogen atoms, which are from separate first-order PBE0 runs in our DFT code.", "CCSD(T)": "On restricted Hartree–Fock orbitals with a frozen core, in def2-TZVPP, plus MP2's change on going to def2-QZVPP. It isn't extrapolated to a complete basis. Transition metals' outer s and p shells, and the d shells of Ga to Br and In to I, are correlated in these valence bases with no counterpoise correction, which overbinds their saddles and complexes (by up to 26 kJ/mol, or 39%, in a few tests in MP2).", "thermal_terms": "Ideal gases at 1 bar, of rigid rotors with unscaled harmonic vibrations, each in one conformer. The entropy of modes under about 100 cm⁻¹ is damped by Grimme's formula. All the methods share these terms.", "rates": "Transition-state theory from the free reactants over each saddle, with Eckart's tunnelling. That is in series with their meeting, as hard spheres 5 Å across, and with the products' parting, by detailed balance with such a meeting (or for a single product, with its falling apart at kT/h). They're forward rates, in the limit of high pressure, with any complex in a steady state. An error of 10 kJ/mol changes one eightfold at 300 °C. The shared entropies' error can be tenfold too, and isn't in the spread."}, "known_errors": ["Against measurements on small molecules, ωB97M-V missed three of our five marks. Its reaction enthalpies are off by 7 kJ/mol on average (8%) in 27 cases with no transition metal, which passed, and by 20 (24%) in 14 with one, which missed. Its 16 rates of abstraction are off threefold on average, which passed. Its 12 other rates are off twentyfold, and their changes between like cases by 106%, which missed. The worst are its only two of transition metals: Ti(NMe2)4 with NH3 is ten million times too slow, for no known reason, and Fe(CO)4 with H2, which changes spin, 20,000 times too fast. Its 20 activation energies are off by 7 kJ/mol (42%), which missed. In that order CCSD(T), which lacks that Ti case, is off by 6%, 16%, elevenfold, eightfold and 21%. Four more cases have no calculated rate. Nearly all the rates are of silanes and germanes, and none is of Mo, W, Ru, Rh or Ir, nor of an exchange between centres, a silylation, an addition to an oxo or a transfer of O.", "In 47 random cases with a rate, most of them small, a separate search from other random starts gave one over ten times higher in 1 (2%), by 300,000 times, and over ten times lower in 2.", "DFT refines only the potential's lowest saddle for a stage, unless that fails. "], "molecules": {"RuHCl(CO)3": {"spin": "singlet", "reacting_bonds": ["Ru–Cl 2.33 Å, order 0.82"], "charges_e": ["Ru +0.27"], "dipole_D": 3.08, "symmetry_number": 1}, "H2": {"spin": "singlet", "reacting_bonds": ["H–H 0.76 Å, order 1.00"], "dipole_D": 0.0, "symmetry_number": 2}, "RuH2(CO)3": {"spin": "singlet", "reacting_bonds": ["Ru–H 1.54 Å, order 0.90"], "charges_e": ["Ru +0.21"], "dipole_D": 1.45, "symmetry_number": 1}, "HCl": {"spin": "singlet", "reacting_bonds": ["H–Cl 1.28 Å, order 0.99"], "dipole_D": 1.26, "symmetry_number": 1}}, "reaction_enthalpy_at_298_K_kJ_mol": {"ωB97M-V": 78.9, "PW6B95-D3(BJ)": 84.2, "PBE0-D3(BJ)": 76.9, "r²SCAN-D4": 84.5, "CCSD(T)": 83.4, "range": "7.6 kJ/mol, 9% of their mean size", "signs": "agree"}, "of_which_zero_point_kJ_mol": 6.1, "reaction_entropy_at_298_K_J_mol_K": 25.6, "ωB97M-V_reaction_free_energy_at_1_bar_kJ_mol": {"100 °C": 69.2, "200 °C": 66.4, "300 °C": 63.9, "400 °C": 61.4}, "paths": [{"whole_spin": "singlet", "tries": 64, "path": "The lowest found. A lower one may exist.", "stages": [{"repeated": "So it was repeated in ωB97X-V, which gave any structure and vibrations here.", "no_barrier": "On the potential the free products can fall together into the reactants' complex with no barrier. ωB97X-V single points at 20 places on that approach, from +2 to -94 kJ/mol over those molecules in their lowest spins (with the zero of the first run), show none over 4 kJ/mol, though one between two of them wouldn't show, and that functional and basis tend to bind more than ωB97M-V does."}], "lowest_complexes_found": [{"what": "the products' complex", "enthalpy_over_the_free_reactants_at_298_K_kJ_mol": {"ωB97M-V": 28.8, "PW6B95-D3(BJ)": 41.1, "PBE0-D3(BJ)": 30.1, "r²SCAN-D4": 34.0, "range": "12.3 kJ/mol, 37% of their mean size", "signs": "agree"}, "entropy_at_298_K_J_mol_K": -106.4, "parting": ["Ru–Cl 2.58 Å, order 0.34", "H–H 2.78 Å, order 0.00"], "forming": ["Ru–H 1.65 Å, order 0.80", "H–Cl 1.28 Å, order 0.95"], "charge_on_the_first_reactants_atoms_e": -0.03}]}], "rates": {"no_saddle": "The methods enter only by the reaction's free energy, so their agreement says nothing of the rate's error.", "°C": [100, 200, 300, 400], "log10_rate_constant_cm3_per_molecule_and_s": {"ωB97M-V": [-19.1, -16.7, -15.1, -14.0], "PW6B95-D3(BJ)": [-19.8, -17.3, -15.6, -14.4], "PBE0-D3(BJ)": [-18.8, -16.5, -14.9, -13.9], "r²SCAN-D4": [-19.9, -17.3, -15.6, -14.5], "CCSD(T)": [-19.7, -17.2, -15.5, -14.4], "range": [1.1, 0.8, 0.7, 0.6]}, "ωB97M-V_log10_chance_per_collision": [-10.3, -7.9, -6.4, -5.4], "ωB97M-V_limited_at_300_°C_by": "the products' parting, so this is only a ceiling, and the need to line up can make the real rate far lower"}, "run_times": ["search over shapes, conformers and spins, with the learned potential OrbMol-v2, 4 runs (2 to 9 atoms): 10 to 45 s each on 4 vCPUs (AMD EPYC, Intel Xeon).", "ωB97X-D3(BJ) relaxations and vibrations, and single points in four functionals, in PySCF, 2 runs (9 atoms): 298 to 597 s each on 8 vCPUs (AMD EPYC).", "ωB97X-D3(BJ) relaxations and vibrations, and single points in four functionals, in PySCF, 2 runs (2 atoms): 8 s each on 4 vCPUs (AMD EPYC).", "search for a reaction's path, with the learned potential OrbMol-v2 (11 atoms): 190 s on 16 vCPUs (AMD EPYC).", "ωB97X-D3(BJ) single points along a path, and a saddle search from its top, in PySCF (11 atoms): 3,173 s on 8 vCPUs (AMD EPYC).", "ωB97X-V single points along a path, in PySCF (11 atoms): 607 s on 32 vCPUs (AMD EPYC).", "ωB97X-D3(BJ) relaxation of a complex, its vibrations, and single points in four functionals, in PySCF (11 atoms): 687 s on 8 vCPUs (AMD EPYC).", "CCSD(T) in a triple-zeta basis, and MP2 in that and a quadruple-zeta one, in PySCF, 2 runs (9 atoms): 845 to 1,111 s each on 16 vCPUs (AMD EPYC).", "CCSD(T) in a triple-zeta basis, and MP2 in that and a quadruple-zeta one, in PySCF, 2 runs (2 atoms): 4 s each on 4 vCPUs (AMD EPYC)."]}